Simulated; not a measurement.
{"formula": "Fr2ZnF5", "space_group": "P4/mmm", "property": "relaxed structure and formation energy", "method": {"name": "r²SCAN", "program": "dft", "known_error": "On oxides and halides in our tests, it missed measured formation enthalpies by 0.07 eV per atom and volumes by 1% on average."}, "notes": ["The values with spin–orbit coupling rest on a further run, with no atom moved and the spins started along c. All the others leave it out.", "The hull is built from a list of measured and predicted phases of these elements, in the same method. Most of those were relaxed by a learned potential and then loosely by DFT, which in a few left the potential's cell as it was.", "A label such as F1 counts that element's sites, in the structure's order.", "The formation energy is relative to bcc Fr (a calculated form, as the solid has never been made), hcp Zn and F₂ molecules.", "Our list of phases has no other structure of this formula, so none was compared.", "Nearly all the compounds of Fr from which the hull is built are copies of like elements' compounds, so a missing competing phase is likelier than usual.", "Francium has no stable isotope, so this crystal is radioactive.", "Its gap is called direct or indirect in the zone of the magnetic cell, which is twice as large as the crystal's primitive cell and folds its bands.", "By the formula's charges, its anions' p bands have holes, which r²SCAN tends to spread too far. A real crystal would probably trap those, on single anions or between two, and so have a wider gap.", "r²SCAN can choose the wrong magnetic order, or give one to a crystal that really has none."], "caution": "Some of these results are doubtful; see the notes after them.", "structure": {"cell": {"a": 6.537, "c": 4.242}, "sites": [["Fr", "2e", 0, 0.5, 0.5], ["Zn", "1a", 0, 0, 0], ["F", "1b", 0, 0, 0.5], ["F", "4j", 0.2032, 0.2032, 0]], "relaxed_in": "r²SCAN", "before_relaxation": {"source": "a guess, made by putting other elements into another crystal's structure, with its cell estimated from like compounds, by learned potentials and a fit to DFT's volumes", "space_group": "P4/mmm", "cell": {"a": 6.536, "c": 4.167}, "sites": [["Fr", "2e", 0, 0.5, 0.5], ["Zn", "1a", 0, 0, 0], ["F", "1b", 0, 0, 0.5], ["F", "4j", 0.2082, 0.2082, 0]]}}, "values": {"formation_energy_eV_per_atom": -2.501, "energy_above_hull_meV_per_atom": 0, "band_gap_eV": 0.23, "gap_is_direct": true, "least_direct_gap_eV": 0.23, "density_g_per_cm3": 5.55, "volume_Å3_per_atom": 22.66, "magnetic_order": "antiferromagnetic", "kind_of_order_is_decided_in_this_method": false, "net_moment_μB_per_formula_unit": 0.0, "formation_energy_with_spin_orbit_eV_per_atom": -2.502, "band_gap_with_spin_orbit_eV": 0.23, "dimensions_of_bonding": 3, "is_polar": false, "nearest_neighbours_Å": {"Zn–F": 1.88, "Fr–F": 3.17}, "neighbours": {"Fr": "10 F (8 at 3.17 and 2 at 3.27 Å)", "Zn": "6 F (4 at 1.88 and 2 at 2.12 Å) [ZnF₆ octahedron, uneven bonds]", "F1": "2 Zn at 2.12 Å (180° apart) and 4 Fr at 3.27 Å", "F2": "1 Zn at 1.88 Å and 4 Fr at 3.17 Å"}, "shortest_distances_of_other_pairs_Å": {"Fr–Zn": 3.9}, "lowest_mixture_of_other_formulas": [{"formula": "Fr2ZnF6", "space_group": "Fm-3m", "share_of_atoms": 0.422, "formation_energy_eV_per_atom": -2.23, "structure_is_by_analogy": true}, {"formula": "Fr3ZnF6", "space_group": "C2/m", "share_of_atoms": 0.312, "formation_energy_eV_per_atom": -2.554, "structure_is_by_analogy": true}, {"formula": "Fr4Zn3F10", "space_group": "Cmce", "share_of_atoms": 0.266, "formation_energy_eV_per_atom": -2.773, "structure_is_by_analogy": true}], "energy_above_that_mixture_meV_per_atom": -26}, "notes_on_the_results": {"notes": ["DFT reaches this structure both by itself and after a learned potential has taken the relaxation's first steps. No distortion of lower symmetry was looked for, except any that an order of spins or orbitals brings, so the crystal may be unstable against one.", "Through its 6 F, Zn shares corners with 2 Zn (Zn–F–Zn 180°). That count leaves out Fr.", "The relaxed crystal is itself among the listed phases, one built by analogy with a form of Cs₂ZnF₅.", "The magnetic order is undecided, since the lowest states are too close to rank with confidence.", "The gap depends on the order: in r²SCAN and on the same k-points, another state, with a net moment of 1.0 μB per formula unit, has no gap.", "Spin–orbit coupling changes the gap by at most a third, and on average narrows the direct gaps by under a third of the least one, so the bands are taken not to be inverted by it."]}, "run_times": {"relaxation_and_ground_state": ["The learned potential PET-MAD, first guess at the structure, which DFT may not use (8 atoms): 11 s on 4 vCPUs (AMD EPYC).", "r²SCAN single point, 18 runs: from 17 s (8 atoms, 175 k-points, light settings) to 93 s (8 atoms, 512 k-points, spin-polarised) on 4 vCPUs (Intel Xeon), summing to 13 min.", "r²SCAN single point (16 atoms, 256 k-points, spin-polarised): 30 s on 16 vCPUs (Intel Xeon).", "r²SCAN relaxation (8 atoms, 216 k-points, spin-polarised, 8 steps): 69 s on 16 vCPUs (Intel Xeon).", "r²SCAN relaxation (8 atoms, 80 k-points, spin-polarised, 5 steps): 99 s on 4 vCPUs (Intel Xeon).", "r²SCAN single point with band energies, 2 runs (16 atoms, 256 k-points, spin-polarised): 42 s (bands at 15 k-points) and 58 s (bands at 60 k-points) on 16 vCPUs (Intel Xeon).", "r²SCAN single point with band energies (16 atoms, 32 k-points, bands at 10 k-points, spin-polarised): 51 s on 4 vCPUs (Intel Xeon).", "r²SCAN+SOC single point with band energies, 2 runs (16 atoms, 32 k-points): 2.8 min (bands at 10 k-points) and 7.5 min (with a search for the band edges over many further k-points) on 16 vCPUs (Intel Xeon).", "Together these used 4.7 vCPU-hours."]}}